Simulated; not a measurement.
{"formula": "Sr2PdF6", "space_group": "Cmce", "property": "effective masses", "method": {"name": "r²SCAN without spin–orbit coupling or phonons, as the bare bands' conductivity masses, averaged over each edge's carriers at 300 K", "program": "The DFT code and BoltzTraP2 26.3.1"}, "notes": ["A carrier's mass is the harmonic mean over directions.", "The distance to the next band is the least at one k-point, among the states within 0.1 eV of the edge.", "A density-of-states mass gives the effective density of states at 300 K, and can lie under the conductivity mass where a band isn't parabolic.", "Values are capped at 50 mₑ. A heavier mass is only rough, and the interpolation's noise can make it far too light.", "Coordinates of k are in the reciprocal axes of the conventional cell.", "The remaining notes are on the crystal's structure and ground state.", "In our tests on compounds of Rh, Ir, Pd, Pt or Au with oxygen or a halogen, the gap in r²SCAN was typically 30 to 50% narrower than HSE06's, which may itself be too wide."], "caution": "Some of these results are doubtful; see the notes after them.", "values": {"electron_mass_mₑ": 47, "electron_masses_by_direction_mₑ": {"along c": 37, "along b": 38, "along a": "over 50"}, "electron_density_of_states_mass_mₑ": 32, "effective_density_of_conduction_states_at_300_K_per_cm3": 4.6e+21, "conduction_bottom_at": "near k = (0, 0.5, 0.4)", "distance_to_the_next_conduction_band_eV": 0.0, "hole_mass_mₑ": 42, "hole_masses_by_direction_mₑ": {"along c": 28, "along b": 29, "along a": "over 50"}, "hole_density_of_states_mass_mₑ": 29, "effective_density_of_valence_states_at_300_K_per_cm3": 4e+21, "valence_top_at": "zone-boundary point k = (1, 0, 0)", "distance_to_the_next_valence_band_eV": 0.0}, "structure": {"cell": {"a": 16.567, "b": 5.811, "c": 5.806}, "sites": [["Sr", "8d", 0.3362, 0, 0], ["Pd", "4a", 0, 0, 0], ["F", "8e", 0.25, 0.2417, 0.25], ["F", "16g", 0.0861, 0.1673, 0.8322]], "relaxed_in": "r²SCAN", "starting_structure": "a guess, made by putting other elements into another crystal's structure, and relaxing or resizing it with learned potentials"}, "ground_state": {"method": "r²SCAN", "program": "dft", "energy_above_hull_meV_per_atom": 1, "magnetic_order": "none"}, "notes_on_the_results": {"notes": ["Electrons, whose edge lies at a point near k = (0, 0.5, 0.4): 37.0 mₑ along c, 38.4 along b and 96 along a, with a harmonic mean of 47.2. Their density-of-states mass, with all bands and valleys, is 32.5 mₑ. At the edge's own wavevector, the next band lies 0.02 eV higher. Among the states within 0.1 eV of the edge, that vertical distance falls to zero.", "Holes, whose edge lies at the zone-boundary point k = (1, 0, 0): 28.1 mₑ along c, 29.2 along b and 690 along a, with a harmonic mean of 42.1. Their density-of-states mass, with all bands and valleys, is 29.4 mₑ. At the edge's own wavevector, the next band lies 0.04 eV lower. Among the states within 0.1 eV of the edge, that vertical distance falls to zero.", "The gap of these bands, 2.02 eV, is well under HSE06's with spin–orbit coupling, 3.90, so their edges may be other states than the real ones, or have other shapes."], "on_the_method": {"known_error": "We have no test on bands as narrow as its electrons' and holes', whose masses depend strongly on the functional, and whose real carriers often hop as small polarons."}}, "run_times": {"this_property": ["r²SCAN single point with band energies, 4 runs (18 atoms, 36 k-points): from 8 s (bands at 42 k-points) to 19 s (bands at 320 k-points) on 16 vCPUs (AMD EPYC), summing to 54 s.", "r²SCAN single point with band energies (18 atoms, 36 k-points, bands at 1 k-point): 11 s on 4 vCPUs (AMD EPYC).", "BoltzTraP2, band interpolation and Boltzmann transport (18 atoms, 8 bands, 48 irreducible k-points): 5 s on 4 vCPUs (AMD EPYC).", "Together these used 15 vCPU-minutes."]}}